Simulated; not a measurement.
{"formula": "MnRhP2", "space_group": "Pmc2_1", "property": "plasma frequency and Fermi velocity", "method": {"name": "r²SCAN", "program": "The DFT code and BoltzTraP2 26.3.1", "known_error": "In our tests on 28 metals, its plasma frequencies missed the measured ones by 13% in the median and were mostly too high, most of all in the magnets Fe and FeSn, at 1.7 and 2.6 times the measured."}, "notes": ["BoltzTraP2 interpolated the bands from 1134 irreducible k-points. The sums over the Fermi surface are at 300 K, without spin–orbit coupling. The plasma frequency is Drude's, unscreened. All electrons are taken to have one mean free path λ, which isn't calculated. Correlations that make electrons heavier are left out.", "These are the figures of the magnetic order that is given, and can change much with that order.", "The remaining notes are on the crystal's structure and ground state.", "r²SCAN can give a metal moments that are too large, or that the real one lacks, and can choose the wrong order."], "values": {"plasma_frequency_eV": 2.55, "rms_fermi_velocity_1e5_m_per_s": 2.97, "resistivity_times_mean_free_path_1e-16_ohm_m2": 24.3, "lowest_plasma_frequency_eV": 2.21, "highest_plasma_frequency_eV": 2.84, "resistivity_times_mean_free_path_along_best_axis_1e-16_ohm_m2": 20.1, "resistivity_times_mean_free_path_along_worst_axis_1e-16_ohm_m2": 34.0}, "structure": {"cell": {"a": 3.372, "b": 5.919, "c": 5.367}, "sites": [["Mn", "2a", 0, 0.0405, 0], ["Rh", "2b", 0.5, 0.4409, 0.0017], ["P", "2a", 0, 0.3235, 0.3095], ["P", "2b", 0.5, 0.1646, 0.6992]], "relaxed_in": "r²SCAN", "starting_structure": "a guess, made by putting other elements into another crystal's structure, and relaxing or resizing it with learned potentials"}, "ground_state": {"method": "r²SCAN", "program": "dft", "energy_above_hull_meV_per_atom": 72, "magnetic_order": "antiferromagnetic"}, "notes_on_the_results": {"notes": ["The plasma frequency is 2.84 eV along a, 2.56 along c and 2.21 along b, with a root mean square of 2.55. On their own k-mesh, these sums have 0.38 states per eV and atom at the Fermi level.", "The resistivity times λ is 20.1 × 10⁻¹⁶ Ω m² along a, 22.5 along c and 34.0 along b, with a harmonic mean of 24.3."]}, "run_times": {"this_property": ["r²SCAN single point with band energies, 9 runs (16 atoms, 480 k-points, spin-polarised): from 37 s (bands at 78 k-points) to 85 s (bands at 320 k-points) on 16 vCPUs (AMD EPYC), summing to 9.7 min.", "BoltzTraP2, band interpolation and Boltzmann transport, 4 runs (16 atoms, 14 bands): from 4 s (78 irreducible k-points) to 9 s (1,134 irreducible k-points) on 4 vCPUs (AMD EPYC), summing to 22 s.", "Together these used 2.6 vCPU-hours."]}}